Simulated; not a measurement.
{"material": "P6₃/mmc CuS(0001) on F-43m CdS(110)", "family": "metals on semiconductors and insulators", "design": {"substrate": "CdS F-43m", "film": "CuS", "fit": 1}, "method": "One abrupt interface between two stoichiometric slabs in vacuum, at 0 K, with the film strained to the substrate. Indices are on the axes of each space group's standard setting. Each crystal was relaxed beforehand in r²SCAN+rVV10 in VASP. The learned potential PET-MAD ranked its faces and endings, and with D3 chose the arrangement, and but for magnetic metals and some other magnets set the film's thinning and inner displacements and each slab's far face, which DFT holds as they are. r²SCAN+rVV10 in our DFT code (PAW, 480 eV, dipole correction) relaxed up to 6 Å on each side of the interface, and the same atoms of each slab alone, for up to three pairs of endings. The values are those of the pair whose joined cell has the lowest energy in that DFT, once their unlike far faces are allowed for. The joined cells have the same atoms, and what one far face costs more than another is taken from single points of the same method, on slabs as wide as one repeat of the ending, which have those far faces, as the potential relaxed them, under the same top. Band edges are those of the unstrained bulk crystals in HSE06, plus any spin–orbit shift, lined up by the atoms' potentials in each slab's middle, and followed to the interface along any field there. The spin–orbit shifts of CdS are from r²SCAN in VASP.", "check_against_measurements": {"summary": "The barriers were compared with published measurements on 249 pairs, whatever face was measured and with a pair's two barriers related by its measured gap, and were 0.45 eV off for electrons and 0.53 for holes (root mean square), with the largest misses on wide gaps. Their differences between two substrates under one metal beat predicting none, though for electrons only narrowly without the gaps of over 5 eV, but those between two metals on one substrate didn't: they were 0.44 eV off against 0.38, though 70% of those measured at 0.2 eV or more had the right sign. The works were compared with those of 62 pairs, mostly from liquid drops on ceramics or glass and then raised by 28% (the median by which the solid metals' calculated surface energies exceed their liquids' measured surface tensions), and were 0.76 J/m² too high on average, most of all on nitrides, SiC and diamond, and their differences were worse than predicting none (1.04 against 0.54 J/m²). The dipole is unchecked. Where two metals' barriers were calculated to differ by 0.65 eV or more, the measured difference was typically a third of that, so a ranking of metals is the calculation's, and may not hold in real contacts. The 25 electron barriers that were calculated at 0.6 eV or less, with 1.5 eV or more for holes, were 0.5 eV too low on average. About a fifth of the library was added after this comparison: most of its magnets, ordered alloys and semimetals, every crystal of over 24 atoms, and those with Pr, Nd or a noble gas. Eleven electron barriers with those metals, seven of them Cr's, were then 0.77 eV off, or 0.43 without Cr on BN, which was 2.2 eV too low. Three more were stopped unfinished.", "properties": {"electron barrier": {"bar": "missed, with an error in a change of substrate of 0.63 eV, against a bar of 0.40 and 1.31 for predicting no change", "least_change_taken_as_resolved": "0.65 eV"}, "hole barrier": {"bar": "missed, with an error in a change of substrate of 0.80 eV, against a bar of 0.40 and 1.71 for predicting no change", "least_change_taken_as_resolved": "0.8 eV"}}, "failed": {"a barrier's change between two metals on one substrate": "an error of 0.44 eV, against a bar of 0.40 and 0.38 for predicting no change", "work of separation": "an error in a change of 1.04 J/m², against a bar of 0.45 and 0.54 for predicting no change"}}, "known_limit": "Against measurements of liquid metals on crystals with a gap, this method's works of separation did worse than predicting no change. They are those of ideal, clean faces, and can be many times the measured ones, above all on diamond, SiC and nitrides. Our DFT code often warns that a k-mesh, which is shifted off Γ, lacks the crystal's symmetry. For 107 bulk crystals with that warning, the HSE06 gaps were within 0.1 eV of VASP's. Its effect on the slabs is untested.", "warnings": ["Nothing tests how far the two crystals would react in time, or whether this interface could be grown. Other faces, endings or oxygen contents can give very different values."], "caution": "Some of these results are doubtful; see the notes after them.", "substrate": {"formula": "CdS", "space_group": "F-43m", "lattice_lengths_A": [5.862, 5.862, 5.862], "face": "(110)", "cells_in_the_ending": 1, "outer_planes_before_relaxing": "CdS, CdS at 2.1 Å", "on_the_relaxed_bare_face": "each element's outermost atom lies at a depth of 0.0 Å for S and 0.7 Å for Cd", "hse06_gap_eV": 2.11, "r2scan_rvv10_gap_without_spin_orbit_coupling_eV": 1.5, "spin_orbit_coupling_included": true, "bare_ionisation_energy_eV": 6.69, "bare_electron_affinity_eV": 4.58}, "film": {"formula": "CuS", "space_group": "P6_3/mmc", "lattice_lengths_A": [3.755, 3.755, 16.253], "face": "(0001)", "cells_in_the_ending": 1, "outer_planes_before_relaxing": "CuS, Cu at 2.3 Å", "on_the_relaxed_bare_face": "each element's outermost atom lies at a depth of 0.0 Å for S and 0.0 Å for Cu", "note": "The lattice lengths are the unstrained crystal's, and the bare levels the strained film's.", "bare_work_function_eV": 5.61}, "fit": "10 cells of CuS(0001) on 5 of CdS(110), with [14-50] along [1-11], in 121.5 Å² and 230 atoms; the film is strained by +4.5% and −4.8% in the plane and +0.1% along its normal", "values": {"electron_barrier_eV": 0.82, "hole_barrier_eV": 1.29, "work_of_separation_J_per_m2": 0.41, "shortest_distance_across_A": 2.32, "interface_dipole_eV": 0.21}, "standard_errors": {}, "definitions": {"electron_barrier_eV": "The substrate's conduction edge less the Fermi level.", "hole_barrier_eV": "The Fermi level less the substrate's valence edge.", "work_of_separation_J_per_m2": "The energy to part the interface into two relaxed slabs, with the film still strained.", "shortest_distance_across_A": "The shortest distance between an atom of the substrate and one of the film.", "interface_dipole_eV": "How far joining raises the film's levels against the substrate's, from where a common vacuum level puts them."}, "search": ["the learned potential PET-MAD, with D3's dispersion, relaxed 32 placings of 2 pairs of endings, and has a work of separation of 0.48 J/m² for this one", "CdS ends, before relaxing and in one cell of its face, in CdS, CdS at 2.1 Å", "CuS ends, before relaxing and in one cell of its face, in CuS, Cu at 2.3 Å"], "other_endings": ["in the same DFT with CuS ending in Cu, S at 0.7 Å, S at 2.8 Å, which ranks 0.29 J/m² behind: electron barrier 0.07 eV, hole barrier 2.04 eV, dipole −0.05 eV and work of separation 0.66 J/m², with a bare work function of 4.60 eV for CuS and Cu–S nearest across (its joined cell's furthest atom, of S, moved 1.53 Å; less sure, for charge in r²SCAN's own bands, a rearranged joined cell and a rearranged bare slab)"], "bonding": "shortest distance across 2.32 Å (Cu–S, the film's atom first); contacts within 1.17 times their covalent radii and 0.7 Å of both atoms' shortest: Cu–S 4.1 per nm² at 2.32–2.39 Å, Cu–Cd 4.1 per nm² at 2.75–3.08 Å, S–Cd 1.6 per nm² at 2.82–2.83 Å", "structure": {"cell_A": [[-8.29, 5.862, 0.0], [-4.145, -11.724, 0.0], [0.0, 0.0, 50.4]], "symbols": "Cd S Cd S Cd S Cd S Cd S Cd S Cd S Cd S Cd S Cd S Cd S Cd S Cd S Cd S Cd S Cd S Cd S Cd S Cd S Cd S Cd S Cd S Cd S Cd S Cd S Cd S Cd S Cd S Cd S Cd S Cd S Cd S Cd S Cd S Cd S Cd S Cd S Cd S Cd S Cd S Cd S Cd S Cd S Cd S Cd S Cd S Cd S Cd S Cd S Cd S Cd S Cd S Cd S Cd S Cd S Cu S S Cu Cu S Cu S S Cu Cu S Cu S S Cu Cu S Cu S S Cu Cu S Cu S S Cu Cu S Cu S S Cu Cu S Cu S S Cu Cu S Cu S S Cu Cu S Cu S S Cu Cu S Cu S S Cu Cu S Cu S S Cu Cu S Cu S S Cu Cu S Cu S S Cu Cu S Cu S S Cu Cu S Cu S S Cu Cu S Cu S S Cu Cu S Cu S S Cu Cu S Cu S S Cu Cu S Cu S S Cu Cu S Cu S S Cu Cu S", "substrate_atoms": 110, "positions_from_the_learned_potential_A": [[-8.28, -5.42, 7.35], [-6.21, -4.27, 6.7], [-6.21, -2.9, 8.8], [-8.28, -1.44, 8.97], [-8.29, -5.81, 11.04], [-6.21, -4.35, 10.94], [-6.22, -2.93, 13.05], [-8.29, -1.47, 13.05], [-8.29, -5.86, 15.12], [-6.22, -4.4, 15.12], [-6.22, -2.93, 17.19], [-8.29, -1.47, 17.19], [-8.29, -5.86, 19.26], [-6.22, -4.4, 19.26], [-6.22, -2.93, 21.34], [-8.29, -1.47, 21.34], [-8.3, -5.88, 23.43], [-6.23, -4.4, 23.41], [-6.2, -2.87, 25.43], [-8.34, -1.49, 25.41], [-8.16, -5.78, 27.36], [-6.27, -4.17, 27.55], [-8.28, 0.44, 7.35], [-6.21, 1.59, 6.7], [-6.21, 2.96, 8.8], [-8.28, 4.42, 8.97], [-8.29, 0.05, 11.04], [-6.21, 1.51, 10.94], [-6.22, 2.93, 13.05], [-8.29, 4.4, 13.05], [-8.29, 0.0, 15.12], [-6.22, 1.47, 15.12], [-6.22, 2.93, 17.19], [-8.29, 4.4, 17.19], [-8.29, 0.0, 19.26], [-6.22, 1.47, 19.26], [-6.22, 2.93, 21.34], [-8.29, 4.4, 21.34], [-8.3, 0.03, 23.37], [-6.23, 1.48, 23.4], [-6.22, 2.9, 25.5], [-8.33, 4.3, 25.47], [-8.49, 0.2, 27.21], [-6.29, 1.37, 27.48], [-4.14, -5.42, 7.35], [-2.06, -4.27, 6.7], [-2.07, -2.9, 8.8], [-4.14, -1.44, 8.97], [-4.14, -5.81, 11.04], [-2.07, -4.35, 10.94], [-2.07, -2.93, 13.05], [-4.15, -1.47, 13.05], [-4.15, -5.86, 15.12], [-2.07, -4.4, 15.12], [-2.07, -2.93, 17.19], [-4.15, -1.47, 17.19], [-4.15, -5.86, 19.26], [-2.07, -4.4, 19.26], [-2.07, -2.93, 21.34], [-4.15, -1.47, 21.34], [-4.17, -5.88, 23.43], [-2.11, -4.41, 23.37], [-2.2, -2.89, 25.4], [-4.17, -1.36, 25.53], [-4.34, -5.86, 27.66], [-2.3, -4.38, 27.4], [-4.14, 0.44, 7.35], [-6.21, -10.13, 6.7], [-6.21, -8.76, 8.8], [-8.28, -7.31, 8.97], [-4.14, 0.05, 11.04], [-6.21, -10.21, 10.94], [-6.22, -8.79, 13.05], [-8.29, -7.33, 13.05], [-4.15, 0.0, 15.12], [-2.07, 1.47, 15.12], [-6.22, -8.79, 17.19], [-8.29, -7.33, 17.19], [-4.15, 0.0, 19.26], [-2.07, 1.47, 19.26], [-6.22, -8.79, 21.34], [-8.29, -7.33, 21.34], [-4.16, 0.01, 23.39], [-2.05, 1.42, 23.35], [-6.15, -8.84, 25.39], [-8.26, -7.41, 25.48], [-4.07, 0.2, 27.55], [-6.05, -10.24, 27.46], [-4.14, -11.28, 7.35], [-10.36, -4.27, 6.7], [-10.36, -2.9, 8.8], [-4.14, -7.31, 8.97], [-4.14, -11.68, 11.04], [-10.36, -4.35, 10.94], [-10.36, -2.93, 13.05], [-4.15, -7.33, 13.05], [0.0, 0.0, 15.12], [-10.36, -4.4, 15.12], [-10.36, -2.93, 17.19], [-4.15, -7.33, 17.19], [0.0, 0.0, 19.26], [-10.36, -4.4, 19.26], [-10.36, -2.93, 21.34], [-4.15, -7.33, 21.34], [-8.27, 5.82, 23.43], [-10.38, -4.42, 23.39], [-10.42, -2.92, 25.45], [-4.17, -7.29, 25.55], [-12.34, -5.87, 27.43], [-10.28, -4.48, 27.39], [-5.04, -4.02, 43.7], [-4.28, -1.98, 43.5], [-4.24, -1.9, 41.32], [-2.66, -3.39, 40.63], [-4.83, -3.7, 38.33], [-2.69, -3.38, 38.32], [-2.63, -3.35, 36.0], [-4.21, -1.85, 35.3], [-4.2, -1.89, 33.21], [-4.95, -3.91, 32.55], [-2.6, -3.76, 29.6], [-4.69, -3.96, 30.37], [-9.59, 0.67, 43.7], [-8.84, 2.71, 43.5], [-8.8, 2.79, 41.32], [-7.22, 1.3, 40.63], [-9.39, 0.99, 38.33], [-7.24, 1.3, 38.32], [-7.19, 1.34, 36.0], [-8.77, 2.84, 35.3], [-8.79, 2.81, 33.2], [-9.49, 0.77, 32.51], [-7.18, 1.05, 29.64], [-9.29, 0.67, 30.29], [-4.21, -7.54, 43.7], [-3.45, -5.5, 43.5], [-3.42, -5.42, 41.32], [-10.12, -1.05, 40.63], [-4.0, -7.22, 38.33], [-10.15, -1.04, 38.32], [-10.09, -1.01, 36.0], [-3.38, -5.37, 35.3], [-3.35, -5.41, 33.2], [-4.13, -7.38, 32.38], [-10.29, -1.3, 30.09], [-4.23, -7.44, 29.98], [-2.96, 1.84, 43.7], [-6.35, -7.85, 43.5], [-6.32, -7.77, 41.32], [-4.73, -9.26, 40.63], [-6.9, -9.56, 38.33], [-4.76, -9.25, 38.32], [-4.71, -9.21, 36.0], [-6.28, -7.71, 35.3], [-6.29, -7.73, 33.18], [-2.93, 1.97, 32.57], [-5.22, -9.43, 29.51], [-3.12, 1.96, 30.37], [-5.86, -0.5, 43.7], [-5.1, 1.53, 43.5], [-5.07, 1.61, 41.32], [-3.49, 0.12, 40.63], [-5.66, -0.18, 38.33], [-3.51, 0.13, 38.32], [-3.46, 0.17, 36.0], [-5.04, 1.67, 35.3], [-5.1, 1.63, 33.21], [-5.78, -0.41, 32.41], [-3.72, -0.16, 30.26], [-5.84, -0.71, 30.16], [-8.77, -2.85, 43.7], [-8.01, -0.81, 43.5], [-7.97, -0.73, 41.32], [-6.39, -2.22, 40.63], [-8.56, -2.53, 38.33], [-6.42, -2.21, 38.32], [-6.36, -2.18, 36.0], [-7.94, -0.68, 35.3], [-7.92, -0.73, 33.21], [-8.69, -2.72, 32.43], [-6.42, -2.81, 29.5], [-8.61, -2.73, 30.19], [-11.67, -5.19, 43.7], [-10.91, -3.16, 43.5], [-10.88, -3.08, 41.32], [-9.29, -4.57, 40.63], [-11.46, -4.87, 38.33], [-9.32, -4.56, 38.32], [-9.27, -4.52, 36.0], [-10.84, -3.02, 35.3], [-10.85, -3.03, 33.18], [-11.62, -5.06, 32.5], [-9.71, -4.56, 29.7], [-11.85, -4.94, 30.27], [-2.13, -1.67, 43.7], [-1.37, 0.36, 43.5], [-1.34, 0.44, 41.32], [-8.05, 4.81, 40.63], [-1.93, -1.35, 38.33], [-8.07, 4.82, 38.32], [-8.02, 4.86, 36.0], [-1.31, 0.49, 35.3], [-1.33, 0.47, 33.21], [-2.06, -1.54, 32.42], [-8.28, 4.69, 30.11], [-2.11, -1.65, 30.16], [-7.94, -6.36, 43.7], [-7.18, -4.33, 43.5], [-7.15, -4.25, 41.32], [-5.56, -5.74, 40.63], [-7.73, -6.04, 38.33], [-5.59, -5.73, 38.32], [-5.54, -5.69, 36.0], [-7.11, -4.19, 35.3], [-7.11, -4.21, 33.2], [-7.87, -6.23, 32.46], [-5.82, -5.86, 30.23], [-8.04, -6.13, 30.13], [-6.69, 3.02, 43.7], [-10.08, -6.67, 43.5], [-10.05, -6.59, 41.32], [-8.46, -8.08, 40.63], [-6.49, 3.34, 38.33], [-8.49, -8.07, 38.32], [-8.44, -8.04, 36.0], [-10.01, -6.54, 35.3], [-10.03, -6.54, 33.2], [-6.65, 3.17, 32.5], [-8.76, -8.2, 30.17], [-6.75, 3.15, 30.28]], "relaxed_positions_A": [[-8.28, -5.42, 7.35], [-6.21, -4.27, 6.7], [-6.21, -2.9, 8.8], [-8.28, -1.44, 8.97], [-8.29, -5.81, 11.04], [-6.21, -4.35, 10.94], [-6.22, -2.93, 13.05], [-8.29, -1.47, 13.05], [-8.29, -5.86, 15.12], [-6.22, -4.4, 15.12], [-6.22, -2.93, 17.19], [-8.29, -1.47, 17.19], [-8.29, -5.86, 19.26], [-6.22, -4.4, 19.26], [-6.22, -2.93, 21.34], [-8.29, -1.47, 21.34], [-8.3, -5.88, 23.43], [-6.23, -4.4, 23.41], [-6.2, -2.85, 25.41], [-8.35, -1.49, 25.4], [-8.16, -5.76, 27.35], [-6.28, -4.15, 27.55], [-8.28, 0.44, 7.35], [-6.21, 1.59, 6.7], [-6.21, 2.96, 8.8], [-8.28, 4.42, 8.97], [-8.29, 0.05, 11.04], [-6.21, 1.51, 10.94], [-6.22, 2.93, 13.05], [-8.29, 4.4, 13.05], [-8.29, 0.0, 15.12], [-6.22, 1.47, 15.12], [-6.22, 2.93, 17.19], [-8.29, 4.4, 17.19], [-8.29, 0.0, 19.26], [-6.22, 1.47, 19.26], [-6.22, 2.93, 21.34], [-8.29, 4.4, 21.34], [-8.3, 0.03, 23.37], [-6.22, 1.47, 23.39], [-6.21, 2.9, 25.5], [-8.32, 4.28, 25.46], [-8.5, 0.18, 27.23], [-6.29, 1.34, 27.47], [-4.14, -5.42, 7.35], [-2.06, -4.27, 6.7], [-2.07, -2.9, 8.8], [-4.14, -1.44, 8.97], [-4.14, -5.81, 11.04], [-2.07, -4.35, 10.94], [-2.07, -2.93, 13.05], [-4.15, -1.47, 13.05], [-4.15, -5.86, 15.12], [-2.07, -4.4, 15.12], [-2.07, -2.93, 17.19], [-4.15, -1.47, 17.19], [-4.15, -5.86, 19.26], [-2.07, -4.4, 19.26], [-2.07, -2.93, 21.34], [-4.15, -1.47, 21.34], [-4.17, -5.88, 23.43], [-2.11, -4.41, 23.37], [-2.2, -2.9, 25.39], [-4.17, -1.35, 25.53], [-4.35, -5.84, 27.68], [-2.3, -4.39, 27.39], [-4.14, 0.44, 7.35], [-6.21, -10.13, 6.7], [-6.21, -8.76, 8.8], [-8.28, -7.31, 8.97], [-4.14, 0.05, 11.04], [-6.21, -10.21, 10.94], [-6.22, -8.79, 13.05], [-8.29, -7.33, 13.05], [-4.15, 0.0, 15.12], [-2.07, 1.47, 15.12], [-6.22, -8.79, 17.19], [-8.29, -7.33, 17.19], [-4.15, 0.0, 19.26], [-2.07, 1.47, 19.26], [-6.22, -8.79, 21.34], [-8.29, -7.33, 21.34], [-4.16, 0.01, 23.39], [-2.05, 1.42, 23.35], [-6.14, -8.84, 25.39], [-8.25, -7.41, 25.48], [-4.05, 0.2, 27.57], [-6.02, -10.27, 27.44], [-4.14, -11.28, 7.35], [-10.36, -4.27, 6.7], [-10.36, -2.9, 8.8], [-4.14, -7.31, 8.97], [-4.14, -11.68, 11.04], [-10.36, -4.35, 10.94], [-10.36, -2.93, 13.05], [-4.15, -7.33, 13.05], [0.0, 0.0, 15.12], [-10.36, -4.4, 15.12], [-10.36, -2.93, 17.19], [-4.15, -7.33, 17.19], [0.0, 0.0, 19.26], [-10.36, -4.4, 19.26], [-10.36, -2.93, 21.34], [-4.15, -7.33, 21.34], [-8.27, 5.82, 23.43], [-10.38, -4.41, 23.39], [-10.43, -2.92, 25.45], [-4.18, -7.28, 25.56], [-12.32, -5.92, 27.44], [-10.29, -4.49, 27.4], [-5.05, -4.04, 43.71], [-4.29, -2.0, 43.51], [-4.26, -1.92, 41.33], [-2.68, -3.41, 40.64], [-4.85, -3.72, 38.34], [-2.7, -3.4, 38.34], [-2.65, -3.37, 36.01], [-4.22, -1.87, 35.31], [-4.2, -1.87, 33.22], [-4.94, -3.89, 32.54], [-2.6, -3.74, 29.61], [-4.7, -3.96, 30.36], [-9.61, 0.65, 43.71], [-8.85, 2.69, 43.51], [-8.82, 2.77, 41.33], [-7.24, 1.28, 40.64], [-9.41, 0.97, 38.34], [-7.26, 1.28, 38.34], [-7.21, 1.32, 36.01], [-8.78, 2.82, 35.31], [-8.79, 2.82, 33.22], [-9.48, 0.79, 32.51], [-7.21, 1.04, 29.63], [-9.33, 0.67, 30.3], [-4.22, -7.56, 43.71], [-3.46, -5.52, 43.51], [-3.43, -5.44, 41.33], [-10.14, -1.07, 40.64], [-4.02, -7.24, 38.34], [-10.16, -1.06, 38.34], [-10.11, -1.03, 36.01], [-3.39, -5.39, 35.31], [-3.36, -5.39, 33.22], [-4.13, -7.38, 32.38], [-10.3, -1.31, 30.11], [-4.23, -7.45, 30.0], [-2.98, 1.82, 43.71], [-6.36, -7.87, 43.51], [-6.33, -7.79, 41.33], [-4.75, -9.28, 40.64], [-6.92, -9.58, 38.34], [-4.77, -9.27, 38.34], [-4.72, -9.23, 36.01], [-6.3, -7.73, 35.31], [-6.29, -7.73, 33.2], [-2.91, 1.98, 32.55], [-5.21, -9.44, 29.49], [-3.12, 1.95, 30.35], [-5.88, -0.52, 43.71], [-5.12, 1.51, 43.51], [-5.09, 1.59, 41.33], [-3.51, 0.1, 40.64], [-5.68, -0.2, 38.34], [-3.53, 0.11, 38.34], [-3.48, 0.15, 36.01], [-5.05, 1.65, 35.31], [-5.07, 1.63, 33.22], [-5.78, -0.4, 32.42], [-3.72, -0.16, 30.27], [-5.84, -0.7, 30.18], [-8.78, -2.87, 43.71], [-8.02, -0.83, 43.51], [-7.99, -0.75, 41.33], [-6.41, -2.24, 40.64], [-8.58, -2.55, 38.34], [-6.43, -2.23, 38.34], [-6.38, -2.2, 36.01], [-7.95, -0.7, 35.31], [-7.93, -0.71, 33.22], [-8.67, -2.72, 32.44], [-6.41, -2.78, 29.51], [-8.6, -2.72, 30.2], [-11.68, -5.21, 43.71], [-10.92, -3.18, 43.51], [-10.89, -3.1, 41.33], [-9.31, -4.59, 40.64], [-11.48, -4.89, 38.34], [-9.33, -4.58, 38.34], [-9.28, -4.54, 36.01], [-10.85, -3.04, 35.31], [-10.84, -3.03, 33.19], [-11.62, -5.04, 32.5], [-9.72, -4.54, 29.7], [-11.85, -4.97, 30.28], [-2.15, -1.69, 43.71], [-1.39, 0.34, 43.51], [-1.36, 0.42, 41.33], [-8.06, 4.79, 40.64], [-1.95, -1.37, 38.34], [-8.09, 4.8, 38.34], [-8.04, 4.84, 36.01], [-1.32, 0.47, 35.31], [-1.34, 0.47, 33.22], [-2.07, -1.53, 32.43], [-8.27, 4.68, 30.15], [-2.11, -1.65, 30.16], [-7.95, -6.38, 43.71], [-7.19, -4.35, 43.51], [-7.16, -4.27, 41.33], [-5.58, -5.76, 40.64], [-7.75, -6.06, 38.34], [-5.6, -5.75, 38.34], [-5.55, -5.71, 36.01], [-7.12, -4.21, 35.31], [-7.1, -4.21, 33.21], [-7.86, -6.22, 32.45], [-5.82, -5.87, 30.24], [-8.05, -6.12, 30.14], [-6.71, 3.0, 43.71], [-10.09, -6.69, 43.51], [-10.06, -6.61, 41.33], [-8.48, -8.1, 40.64], [-6.5, 3.32, 38.34], [-8.5, -8.09, 38.34], [-8.45, -8.06, 36.01], [-10.03, -6.56, 35.31], [-10.03, -6.55, 33.21], [-6.64, 3.15, 32.51], [-8.75, -8.19, 30.15], [-6.74, 3.14, 30.27]], "largest_force_eV_per_A": 0.022}, "notes_on_the_results": {"warnings": ["The comparison with measurements ranked the pairs of endings by their works of separation less the learned potential's costs of cutting their faces, and wasn't repeated with this ranking."]}, "run_times": ["structure search with the learned potential PET-MAD and D3 (230 atoms): 256 s on 16 vCPUs (Intel Xeon).", "r²SCAN+rVV10 potentials and edges of a bulk crystal in our DFT code (2 atoms): 13 s on 16 vCPUs (Intel Xeon).", "HSE06 band edges of a bulk crystal in our DFT code (2 atoms): 7 s on 16 vCPUs (Intel Xeon).", "r²SCAN+rVV10 relaxation of a slab in our DFT code, 5 runs (110 to 230 atoms): 60 to 1,763 s each on 16 vCPUs (AMD EPYC, Intel Xeon).", "r²SCAN+rVV10 single point of a slab in our DFT code, 2 runs (230 atoms): 858 to 889 s each on 60 vCPUs (Intel Xeon).", "r²SCAN+rVV10 single point of a slab in our DFT code, 3 runs (110 to 120 atoms): 250 to 380 s each on 16 vCPUs (Intel Xeon).", "r²SCAN+rVV10 single points of two or three slabs that differ in their far faces, for the ranking, in our DFT code (12 to 24 atoms): 151 s on 16 vCPUs (Intel Xeon).", "HSE06 band edges of CdS, at listed points and over the zone, in our DFT code (2 atoms): 10 s on 16 vCPUs (AMD EPYC)."]}